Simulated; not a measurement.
{"material": "P6₃/mmc ScTe(10-10) on I222 Ag₂BaSnSe₄(010)", "family": "metals on semiconductors and insulators", "design": {"substrate": "Ag2BaSnSe4", "film": "ScTe", "fit": 1}, "method": "One abrupt interface between two stoichiometric slabs in vacuum, at 0 K, with the film strained to the substrate. Indices are on the axes of each space group's standard setting. Each crystal was relaxed beforehand in r²SCAN+rVV10 in VASP. The learned potential PET-MAD ranked its faces and endings, and with D3 chose the arrangement, and but for magnetic metals and some other magnets set the film's thinning and inner displacements and each slab's far face, which DFT holds as they are. r²SCAN+rVV10 in our DFT code (PAW, 480 eV, dipole correction) relaxed up to 6 Å on each side of the interface, and the same atoms of each slab alone, for up to three pairs of endings. The values are those of the pair with the highest work of separation less the cost of its two cuts, which is the potential's less what the bare slabs gain in DFT. Band edges are those of the unstrained bulk crystals in HSE06, plus any spin–orbit shift from r²SCAN in VASP, lined up by the atoms' potentials in each slab's middle, and followed to the interface along any field there.", "check_against_measurements": {"summary": "The barriers were compared with published measurements on 249 pairs, whatever face was measured and with a pair's two barriers related by its measured gap, and were 0.45 eV off for electrons and 0.53 for holes (root mean square), with the largest misses on wide gaps. Their differences between two substrates under one metal beat predicting none, though for electrons only narrowly without the gaps of over 5 eV, but those between two metals on one substrate didn't: they were 0.44 eV off against 0.38, though 70% of those measured at 0.2 eV or more had the right sign. The works were compared with those of 62 pairs, mostly from liquid drops on ceramics or glass and then raised by 28% (the median by which the solid metals' calculated surface energies exceed their liquids' measured surface tensions), and were 0.76 J/m² too high on average, most of all on nitrides, SiC and diamond, and their differences were worse than predicting none (1.04 against 0.54 J/m²). The dipole is unchecked. Where two metals' barriers were calculated to differ by 0.65 eV or more, the measured difference was typically a third of that, so a ranking of metals is the calculation's, and may not hold in real contacts. The 25 electron barriers that were calculated at 0.6 eV or less, with 1.5 eV or more for holes, were 0.5 eV too low on average. About a fifth of the library was added after this comparison: most of its magnets, ordered alloys and semimetals, every crystal of over 24 atoms, and those with Pr, Nd or a noble gas. Eleven electron barriers with those metals, seven of them Cr's, were then 0.77 eV off, or 0.43 without Cr on BN, which was 2.2 eV too low. Three more were stopped unfinished.", "properties": {"electron barrier": {"bar": "missed, with an error in a change of substrate of 0.63 eV, against a bar of 0.40 and 1.31 for predicting no change", "least_change_taken_as_resolved": "0.65 eV"}, "hole barrier": {"bar": "missed, with an error in a change of substrate of 0.80 eV, against a bar of 0.40 and 1.71 for predicting no change", "least_change_taken_as_resolved": "0.8 eV"}}, "failed": {"a barrier's change between two metals on one substrate": "an error of 0.44 eV, against a bar of 0.40 and 0.38 for predicting no change", "work of separation": "an error in a change of 1.04 J/m², against a bar of 0.45 and 0.54 for predicting no change"}}, "known_limit": "Against measurements of liquid metals on crystals with a gap, this method's works of separation did worse than predicting no change. They are those of ideal, clean faces, and can be many times the measured ones, above all on diamond, SiC and nitrides.", "warnings": ["Nothing tests how far the two crystals would react in time, or whether this interface could be grown. Other faces, endings or oxygen contents can give very different values."], "caution": "Some of these results are doubtful; see the notes after them.", "substrate": {"formula": "Ag2BaSnSe4", "space_group": "I222", "lattice_lengths_A": [7.139, 7.479, 8.349], "face": "(010)", "cells_in_the_ending": 1, "outer_planes_before_relaxing": "Se₂, Ag₂BaSn at 1.5 Å, Se₂ at 3.0 Å", "on_the_relaxed_bare_face": "each element's outermost atom lies at a depth of 0.0 Å for Se, 1.4 Å for Sn, 1.6 Å for Ag and 1.7 Å for Ba", "hse06_gap_eV": 0.87, "r2scan_rvv10_gap_without_spin_orbit_coupling_eV": 0.39, "spin_orbit_coupling_included": true, "bare_ionisation_energy_eV": 5.06, "bare_electron_affinity_eV": 4.19}, "film": {"formula": "ScTe", "space_group": "P6_3/mmc", "lattice_lengths_A": [4.122, 4.122, 13.718], "face": "(10-10)", "cells_in_the_ending": 1, "outer_planes_before_relaxing": "Te, Sc₂ at 1.2 Å, Te₂ at 2.4 Å", "on_the_relaxed_bare_face": "each element's outermost atom lies at a depth of 0.0 Å for Te and 1.3 Å for Sc", "note": "The lattice lengths are the unstrained crystal's, and the bare levels the strained film's.", "bare_work_function_eV": 3.56}, "fit": "2 cells of ScTe(10-10) on 2 of Ag₂BaSnSe₄(010), with [1-210] along [001], in 119.2 Å² and 160 atoms; the film is strained by +4.1% and +1.3% in the plane and −2.6% along its normal", "values": {"electron_barrier_eV": 0.0, "hole_barrier_eV": 0.87, "work_of_separation_J_per_m2": 0.41, "shortest_distance_across_A": 2.69, "interface_dipole_eV": -0.63}, "standard_errors": {"electron_barrier_eV": 0.2, "hole_barrier_eV": 0.2, "interface_dipole_eV": 0.2}, "definitions": {"electron_barrier_eV": "The substrate's conduction edge less the Fermi level.", "hole_barrier_eV": "The Fermi level less the substrate's valence edge.", "work_of_separation_J_per_m2": "The energy to part the interface into two relaxed slabs, with the film still strained.", "shortest_distance_across_A": "The shortest distance between an atom of the substrate and one of the film.", "interface_dipole_eV": "How far joining raises the film's levels against the substrate's, from where a common vacuum level puts them.", "standard_errors": "Rough allowances for tied endings, a field in a slab, charge in r²SCAN's bands or a semimetal's gap on the k-mesh. They aren't statistical, and leave out the method's own error."}, "search": ["the learned potential PET-MAD, with D3's dispersion, relaxed 32 placings, and has a work of separation of 0.43 J/m² for this one", "Ag₂BaSnSe₄ ends, before relaxing and in one cell of its face, in Se₂, Ag₂BaSn at 1.5 Å, Se₂ at 3.0 Å", "ScTe ends, before relaxing and in one cell of its face, in Te, Sc₂ at 1.2 Å, Te₂ at 2.4 Å"], "other_endings": [], "bonding": "shortest distance across 2.69 Å (Sc–Se, the film's atom first); contacts within 1.17 times their covalent radii and 0.7 Å of both atoms' shortest: Sc–Se 1.7 per nm² at 2.69 Å, Te–Ag 1.7 per nm² at 2.93–2.99 Å", "structure": {"cell_A": [[0.0, 8.349, 0.0], [-14.278, 0.0, 0.0], [0.0, 0.0, 51.2]], "symbols": "Se Se Ag Ag Ba Sn Se Se Se Se Ag Ag Ba Sn Se Se Se Se Ag Ag Ba Sn Se Se Se Se Ag Ag Ba Sn Se Se Se Se Ag Ag Ba Sn Se Se Se Se Ag Ag Ba Sn Se Se Se Se Ag Ag Ba Sn Se Se Se Se Ag Ag Ba Sn Se Se Se Se Ag Ag Ba Sn Se Se Se Se Ag Ag Ba Sn Se Se Se Se Ag Ag Ba Sn Se Se Se Se Ag Ag Ba Sn Se Se Te Sc Sc Te Te Sc Sc Te Sc Sc Te Te Te Sc Sc Te Sc Sc Te Te Te Sc Sc Te Sc Sc Te Te Te Sc Sc Te Te Sc Sc Te Te Sc Sc Te Sc Sc Te Te Te Sc Sc Te Sc Sc Te Te Te Sc Sc Te Sc Sc Te Te Te Sc Sc Te", "substrate_atoms": 96, "positions_from_the_learned_potential_A": [[-5.74, 6.73, 6.72], [-1.39, 1.61, 6.72], [-3.4, 1.45, 8.26], [-3.73, 6.89, 8.26], [-7.14, 4.17, 8.37], [-7.13, 0.0, 8.08], [-1.54, 6.92, 9.59], [-5.59, 1.43, 9.58], [-2.1, 2.71, 10.54], [-5.04, 5.64, 10.54], [-7.14, 5.67, 12.0], [-7.14, 2.68, 12.0], [-3.57, 0.0, 12.0], [-3.57, 4.17, 12.0], [-5.03, 2.72, 13.48], [-2.1, 5.63, 13.48], [-5.67, 6.9, 14.26], [-1.46, 1.45, 14.26], [-3.57, 1.49, 15.74], [-3.57, 6.86, 15.74], [-7.14, 4.17, 15.74], [-7.14, 0.0, 15.74], [-1.46, 6.9, 17.21], [-5.67, 1.45, 17.21], [-2.1, 2.72, 18.0], [-5.03, 5.63, 18.0], [-7.14, 5.67, 19.48], [-7.14, 2.68, 19.48], [-3.57, 0.0, 19.48], [-3.57, 4.17, 19.48], [-5.03, 2.72, 20.95], [-2.1, 5.63, 20.95], [-5.67, 6.9, 21.74], [-1.46, 1.45, 21.74], [-3.62, 1.52, 23.17], [-3.53, 6.86, 23.12], [-7.14, 4.18, 23.21], [-7.14, 0.0, 23.23], [-1.45, 6.81, 24.62], [-5.69, 1.51, 24.71], [-1.97, 2.78, 25.66], [-5.25, 5.46, 25.88], [-0.21, 5.64, 27.03], [-14.07, 2.7, 27.01], [-3.54, 8.2, 26.6], [-3.45, 4.18, 27.21], [-4.56, 2.2, 28.47], [-2.21, 5.89, 28.62], [-12.88, 6.73, 6.72], [-8.53, 1.61, 6.72], [-10.54, 1.45, 8.26], [-10.86, 6.89, 8.26], [-14.28, 4.17, 8.37], [-14.27, 0.0, 8.08], [-8.68, 6.92, 9.59], [-12.73, 1.43, 9.58], [-9.23, 2.71, 10.54], [-12.18, 5.64, 10.54], [0.0, 5.67, 12.0], [0.0, 2.68, 12.0], [-10.71, 0.0, 12.0], [-10.71, 4.17, 12.0], [-12.17, 2.72, 13.48], [-9.24, 5.63, 13.48], [-12.81, 6.9, 14.26], [-8.6, 1.45, 14.26], [-10.71, 1.49, 15.74], [-10.71, 6.86, 15.74], [0.0, 4.17, 15.74], [0.0, 0.0, 15.74], [-8.6, 6.9, 17.21], [-12.81, 1.45, 17.21], [-9.24, 2.72, 18.0], [-12.17, 5.63, 18.0], [0.0, 5.67, 19.48], [0.0, 2.68, 19.48], [-10.71, 0.0, 19.48], [-10.71, 4.17, 19.48], [-12.17, 2.72, 20.95], [-9.24, 5.63, 20.95], [-12.81, 6.9, 21.74], [-8.6, 1.45, 21.74], [-10.75, 1.51, 23.13], [-10.65, 6.85, 23.15], [-0.01, 4.17, 23.15], [-0.0, 8.35, 23.18], [-8.58, 6.85, 24.71], [-12.84, 1.55, 24.62], [-9.07, 2.87, 25.81], [-12.34, 5.56, 25.65], [-7.37, 5.76, 27.35], [-6.89, 2.81, 27.23], [-10.76, 0.13, 26.58], [-10.84, 4.15, 27.17], [-12.07, 2.45, 28.6], [-9.78, 6.13, 28.47], [-0.03, 2.05, 44.48], [-1.69, 8.32, 43.16], [-12.65, 8.31, 43.16], [-10.64, 2.05, 42.54], [-3.7, 2.05, 42.54], [-5.16, 4.14, 41.08], [-9.18, 4.14, 41.09], [-0.03, 4.14, 40.91], [-2.0, 2.06, 40.05], [-12.33, 2.05, 40.06], [-7.17, 2.05, 40.27], [-10.75, 4.13, 38.82], [-3.59, 4.15, 38.82], [-5.33, 2.07, 37.78], [-9.0, 2.03, 37.78], [-0.03, 2.05, 37.72], [-1.87, 8.29, 36.58], [-12.47, 8.33, 36.58], [-7.16, 8.31, 36.64], [-10.72, 2.06, 35.53], [-3.64, 2.04, 35.5], [-5.24, 4.18, 34.29], [-9.09, 4.1, 34.3], [-0.03, 4.14, 34.08], [-2.03, 2.05, 33.26], [-12.31, 2.05, 33.28], [-7.13, 2.04, 33.35], [-10.85, 8.32, 31.83], [-3.49, 8.3, 31.83], [-5.37, 2.08, 31.01], [-8.89, 2.04, 31.16], [-7.15, 8.32, 29.82], [-0.03, 6.23, 44.48], [-1.69, 4.14, 43.16], [-12.65, 4.14, 43.16], [-10.64, 6.23, 42.54], [-3.7, 6.23, 42.54], [-5.16, 8.32, 41.08], [-9.18, 8.31, 41.09], [-0.03, 8.31, 40.91], [-2.0, 6.23, 40.05], [-12.33, 6.22, 40.06], [-7.17, 6.23, 40.27], [-10.75, 8.3, 38.82], [-3.59, 8.32, 38.82], [-5.33, 6.24, 37.78], [-9.0, 6.21, 37.78], [-0.03, 6.23, 37.72], [-1.87, 4.12, 36.58], [-12.47, 4.16, 36.58], [-7.16, 4.14, 36.64], [-10.7, 6.24, 35.5], [-3.61, 6.22, 35.53], [-5.23, 8.26, 34.27], [-9.11, 0.01, 34.28], [-0.03, 8.31, 34.09], [-2.02, 6.23, 33.27], [-12.32, 6.23, 33.28], [-7.21, 6.24, 33.36], [-10.83, 4.13, 31.89], [-3.5, 4.16, 31.88], [-5.46, 6.23, 31.15], [-8.96, 6.21, 31.01], [-7.18, 4.13, 29.98]], "relaxed_positions_A": [[-5.74, 6.73, 6.72], [-1.39, 1.61, 6.72], [-3.4, 1.45, 8.26], [-3.73, 6.89, 8.26], [-7.14, 4.17, 8.37], [-7.13, 0.0, 8.08], [-1.54, 6.92, 9.59], [-5.59, 1.43, 9.58], [-2.1, 2.71, 10.54], [-5.04, 5.64, 10.54], [-7.14, 5.67, 12.0], [-7.14, 2.68, 12.0], [-3.57, 0.0, 12.0], [-3.57, 4.17, 12.0], [-5.03, 2.72, 13.48], [-2.1, 5.63, 13.48], [-5.67, 6.9, 14.26], [-1.46, 1.45, 14.26], [-3.57, 1.49, 15.74], [-3.57, 6.86, 15.74], [-7.14, 4.17, 15.74], [-7.14, 0.0, 15.74], [-1.46, 6.9, 17.21], [-5.67, 1.45, 17.21], [-2.1, 2.72, 18.0], [-5.03, 5.63, 18.0], [-7.14, 5.67, 19.48], [-7.14, 2.68, 19.48], [-3.57, 0.0, 19.48], [-3.57, 4.17, 19.48], [-5.03, 2.72, 20.95], [-2.1, 5.63, 20.95], [-5.67, 6.9, 21.74], [-1.46, 1.45, 21.74], [-3.58, 1.51, 23.22], [-3.57, 6.86, 23.16], [-7.14, 4.18, 23.31], [-7.14, 0.0, 23.23], [-1.47, 6.82, 24.61], [-5.67, 1.47, 24.7], [-1.95, 2.75, 25.62], [-5.24, 5.5, 25.84], [-0.2, 5.63, 27.01], [-14.09, 2.71, 27.0], [-3.51, 8.17, 26.7], [-3.46, 4.16, 27.2], [-4.61, 2.2, 28.43], [-2.15, 5.83, 28.63], [-12.88, 6.73, 6.72], [-8.53, 1.61, 6.72], [-10.54, 1.45, 8.26], [-10.86, 6.89, 8.26], [-14.28, 4.17, 8.37], [-14.27, 0.0, 8.08], [-8.68, 6.92, 9.59], [-12.73, 1.43, 9.58], [-9.23, 2.71, 10.54], [-12.18, 5.64, 10.54], [0.0, 5.67, 12.0], [0.0, 2.68, 12.0], [-10.71, 0.0, 12.0], [-10.71, 4.17, 12.0], [-12.17, 2.72, 13.48], [-9.24, 5.63, 13.48], [-12.81, 6.9, 14.26], [-8.6, 1.45, 14.26], [-10.71, 1.49, 15.74], [-10.71, 6.86, 15.74], [0.0, 4.17, 15.74], [0.0, 0.0, 15.74], [-8.6, 6.9, 17.21], [-12.81, 1.45, 17.21], [-9.24, 2.72, 18.0], [-12.17, 5.63, 18.0], [0.0, 5.67, 19.48], [0.0, 2.68, 19.48], [-10.71, 0.0, 19.48], [-10.71, 4.17, 19.48], [-12.17, 2.72, 20.95], [-9.24, 5.63, 20.95], [-12.81, 6.9, 21.74], [-8.6, 1.45, 21.74], [-10.7, 1.51, 23.18], [-10.69, 6.85, 23.2], [-0.0, 4.17, 23.2], [-0.0, 8.35, 23.19], [-8.6, 6.88, 24.7], [-12.82, 1.52, 24.6], [-9.08, 2.85, 25.78], [-12.35, 5.59, 25.61], [-7.24, 5.77, 27.49], [-7.03, 2.84, 27.37], [-10.77, 0.16, 26.68], [-10.84, 4.18, 27.17], [-12.13, 2.5, 28.61], [-9.74, 6.13, 28.45], [-0.03, 2.05, 44.48], [-1.69, 8.32, 43.15], [-12.65, 8.31, 43.15], [-10.64, 2.05, 42.54], [-3.7, 2.05, 42.53], [-5.16, 4.14, 41.07], [-9.19, 4.14, 41.08], [-0.03, 4.14, 40.9], [-2.0, 2.06, 40.05], [-12.33, 2.05, 40.05], [-7.17, 2.05, 40.27], [-10.75, 4.13, 38.81], [-3.59, 4.15, 38.81], [-5.33, 2.07, 37.78], [-9.01, 2.03, 37.77], [-0.03, 2.05, 37.71], [-1.87, 8.29, 36.57], [-12.47, 8.33, 36.57], [-7.17, 8.31, 36.64], [-10.71, 2.06, 35.5], [-3.64, 2.04, 35.48], [-5.25, 4.16, 34.26], [-9.08, 4.11, 34.27], [-0.03, 4.14, 34.12], [-2.06, 2.05, 33.21], [-12.28, 2.05, 33.22], [-7.13, 2.03, 33.31], [-10.89, 8.32, 31.77], [-3.46, 8.31, 31.77], [-5.36, 2.07, 31.02], [-8.9, 2.0, 31.11], [-7.15, 8.31, 29.75], [-0.03, 6.23, 44.48], [-1.69, 4.14, 43.15], [-12.65, 4.14, 43.15], [-10.64, 6.23, 42.54], [-3.7, 6.23, 42.53], [-5.16, 8.31, 41.07], [-9.19, 8.31, 41.08], [-0.03, 8.31, 40.9], [-2.0, 6.23, 40.05], [-12.33, 6.22, 40.05], [-7.17, 6.22, 40.27], [-10.75, 8.3, 38.81], [-3.59, 8.32, 38.81], [-5.33, 6.24, 37.78], [-9.01, 6.21, 37.77], [-0.03, 6.23, 37.71], [-1.87, 4.12, 36.57], [-12.47, 4.16, 36.57], [-7.17, 4.14, 36.64], [-10.69, 6.24, 35.48], [-3.62, 6.22, 35.5], [-5.23, 8.27, 34.23], [-9.11, 0.0, 34.23], [-0.03, 8.31, 34.12], [-2.06, 6.24, 33.21], [-12.28, 6.22, 33.21], [-7.2, 6.24, 33.32], [-10.83, 4.12, 31.84], [-3.5, 4.16, 31.84], [-5.44, 6.26, 31.12], [-8.98, 6.22, 31.03], [-7.18, 4.14, 30.0]], "largest_force_eV_per_A": 0.033}, "notes_on_the_results": {"warnings": ["The Fermi level has reached r²SCAN's own conduction band, whose carriers hold it back, so the barriers are less sure. The edges are read just behind the relaxed atoms."]}, "run_times": ["structure search with the learned potential PET-MAD and D3 (160 atoms): 290 s on 16 vCPUs (AMD EPYC).", "r²SCAN+rVV10 potentials and edges of a bulk crystal in our DFT code (8 atoms): 8 s on 16 vCPUs (AMD EPYC).", "HSE06 band edges of a bulk crystal in our DFT code (8 atoms): 16 s on 16 vCPUs (AMD EPYC).", "r²SCAN+rVV10 relaxation of a slab in our DFT code, 3 runs (64 to 160 atoms): 71 to 1,081 s each on 16 vCPUs (AMD EPYC, Intel Xeon).", "r²SCAN+rVV10 single point of a slab in our DFT code, 3 runs (64 to 160 atoms): 47 to 469 s each on 16 vCPUs (AMD EPYC)."]}